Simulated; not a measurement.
{"film": "amorphous In–Ga oxide (In:Ga = 2:1)", "defect": "one added Cl", "series": "Added Cl atoms in amorphous In–Ga oxide (In:Ga = 2:1), from site to site", "method": "Plane-wave PAW DFT in our DFT code, at the one k-point (¼, ¼, ¼) and at the film's own fixed lattice. r²SCAN found the structures, with the middle of a smooth cutoff at 330 eV in the searches and then at 540 eV. HSE06, DD-PBE0 and HISS are single points at those structures, at 510 eV. DD-PBE0 has 1/ε∞ = 0.259 of exact exchange, by the film's calculated ε∞, and HISS is a double range-separated hybrid. An even number of electrons was relaxed without spin, and then tested for a lower magnetic state in r²SCAN, but not in the hybrids. \"HSE06, relaxed\" is no single point, but has each structure converged again in HSE06. At each charge DFT relaxed starting structures about the site. Where a first round of those gave a form of the wanted sort, with an even number of electrons, a learned potential proposed more. The lowest form of that sort was taken, which needn't be the lowest in the cell. Where hops were searched, it then settled, step by step, into any lower minimum that it reaches with its charge kept, either over less than 0.2 eV or, if that minimum is no hop away, by a way no higher than its lowest hop. The film wasn't annealed about it. Only the ion Cl⁻ was searched, between the film's atoms or in the place of an O that it pushes out. The first starts lay within about 3.5 Å of the chosen O, and were followed wherever they relaxed to. A hop moves the defect by over 1.5 Å, or changes which anions are bonded to each other. It keeps its charge all the way, and in r²SCAN has a barrier back of at least 0.15 eV. Ways on which the charge leaves for a band weren't aimed at, and don't count. A move of under 2.5 Å counts only if the ion both loses a metal and gains one. Changing places with an O was hardly searched. A hop may only cross the void that it's in, and leaving that can take several times as much, so the lowest doesn't show how mobile it is. A hop's barrier is r²SCAN's highest saddle over the start, with no zero-point energy or correction for images. Where it has several, those within 0.1 eV of that one were tested too, and some lower ones, as where its prefactor is large. Its rate adds the waiting time over any of them that lengthens the wait by a quarter or more in some method. An untested one may still be the slowest. A rate is along that one way, and counts no time in any minimum but the start. A hop's end may fall further. A single hop may be undone, so these aren't the activation energies of diffusion. Climbing-image nudged elastic bands (NEBs) ran towards the likeliest neighbouring minima. A saddle was sought at each hump, and any that converged was relaxed down both sides, until saddles, or NEBs with no hump, joined the two ends, or a few rounds had run. The lowest hops found are given, with each sort of end in turn. Rates are from harmonic transition-state theory with quantum modes and no thermal expansion, times Skodje and Truhlar's tunnelling factor for a parabolic barrier. A prefactor is one saddle's rate divided by exp(−barrier/kT), so it includes the zero-point energy, which the barrier leaves out. Every method's rate has r²SCAN's prefactor, in which any other mode within 15 cm⁻¹ of zero counts as 15. The modes are the whole cell's, at the lower cutoff. Structures and charges are r²SCAN's. A way that was still unjoined after a few rounds of NEBs was dropped, unless those put it under every joined hop, in which case more were run. In, Ga and Zn count as bonded to O, F or N within 2.65, 2.35 and 2.5 Å, and to Cl within 0.35 more. Two anions are bonded within 2.1 Å, or 2.3 with Cl. A metal's count of O leaves out an added O₂. Its bond to O is broken or made if it passes that length by 0.15 Å on both sides.", "film's_making": "The film is modelled by 8 cubic, periodic and stoichiometric cells of 180 atoms, with no surface and no hydrogen of their own. A learned potential cooled each from a melt, at 10 K/ps from 1,900 to 700 K, at no pressure. r²SCAN relaxed the cells to zero pressure, though a cube keeps a shear stress of about 1 GPa, and aged them: it put a vacancy (neutral, and +2) or a proton at each O, or a hydride beside each metal atom, relaxed, undid that and relaxed again, and kept any form that was over 0.04 eV lower with no O–O or metal–metal bond. A wider search can still find lower ones. A sputtered or ALD film isn't made so, and its structure may differ.", "known_errors": "At 14 sites of seven such defects in two compositions, r²SCAN's search was repeated with about twice the starts and paths. Two, of F and Cl in an O's place, found lower starts and hadn't ended. Of the others' 14 lowest barriers, eight stayed within 0.05 eV, and six fell, by 3 to 23%, so a lower hop is often missed. Converged again in cells four times as large, in r²SCAN at the lower cutoff, 13 barriers moved by 0.06 eV (root mean square; 4% of their mean), and one of them by about 20%. Another, which moves 26 atoms, didn't converge there. At the same structures, 94 r²SCAN barriers, none of them O₂'s, differed in VASP by 0.05 eV (root mean square; 4% of their mean), and the oxide ion's by 9%. Against the RPA at the same structures, 131 barriers of F, Cl, N₂ and the oxide ion differed by 8% in r²SCAN, 4% in HSE06, 5% in DD-PBE0 and 14% in HISS (root mean squares, over their mean of 1.3 eV). These defects' prefactors weren't tested, and nor was the harmonic approximation.", "lab_check": "We know of no measured barrier or rate that is surely this defect's, so these values are unchecked.", "cell": {"atoms": "In48 Ga24 O108", "side_Å": 13.11, "film's_density_g/cm³": 6.44}, "site": "cell 8, site 99, an O that was chosen at random, apart from its cell's others", "charges": [{"charge": "−1", "start": {"it_is": "a chloride ion", "its_anions": [{"atom": "Cl", "its_metals_(and_how_many_O_each_has)": "In at 2.44 Å (4 O), In at 2.74 Å (4 O)", "Bader_charge_e": -0.66}]}, "search": "21 relaxations at neighbouring places, 44 NEBs and 28 saddles, some of which may be the same", "hops": [{"hop": "Cl changes places with an O", "its_move_Å": 2.77, "its_metals": {"kept": "In", "lost": "In", "gained": "In3"}, "saddles_on_the_way": 9, "at_the_highest": "a rearrangement on the way", "film's_change": {"furthest_move": "O by 3.91 Å", "move_over_0.5_Å": "17 O, 1 Cl, 3 Ga and 7 In", "bonds_broken": "16 In–O and 5 Ga–O", "bonds_made": "17 In–O and 5 Ga–O"}, "saddle": {"its_unstable_mode_moves_most": "O", "its_anions": [{"atom": "Cl", "its_metals_(and_how_many_O_each_has)": "In at 2.44 Å (4 O), In at 2.60 Å (5 O)", "Bader_charge_e": -0.65}], "moving_O's_metals": "Ga at 1.83 Å (4 O), In at 2.11 Å (5 O), In at 2.21 Å (5 O)", "atoms_within_3.5_Å_of_the_moving_O_xyz": "O 0.00 0.00 0.00; Ga -1.45 -1.06 0.37; In 1.51 -0.68 1.30; In 1.18 1.85 -0.30; O -1.47 -0.50 2.19; O 2.51 0.46 -0.99; O 1.44 1.38 1.91; In -0.77 1.54 2.22; O 1.71 -2.37 -0.13; In 1.79 -1.29 -2.01; O -0.47 2.93 0.38; O -0.24 -1.91 -2.33; Cl -0.16 1.69 -2.52; O -2.95 -0.66 -0.65; O -1.13 -2.88 0.26", "imaginary_wavenumber_cm⁻¹": 57}, "end": {"it_is": "a chloride ion", "its_anions": [{"atom": "Cl", "its_metals_(and_how_many_O_each_has)": "In at 2.58 Å (5 O), In at 2.60 Å (4 O), In at 2.72 Å (5 O), In at 2.79 Å (5 O)", "Bader_charge_e": -0.66}]}, "end_over_the_start_eV": {"r²SCAN": 1.01, "HSE06": 0.94, "DD-PBE0": 0.94, "HISS": 0.99, "HSE06, relaxed": 0.92}, "barrier_eV": {"r²SCAN": 2.93, "HSE06": 3.03, "DD-PBE0": 3.05, "HISS": 3.28, "HSE06, relaxed": 3.03}, "barrier's_range_across_methods": {"eV": 0.36, "percent_of_their_mean": 12}, "zero-point_change_eV": -0.08, "rates": {"100 °C": {"prefactor_THz": 7300.0, "log10_of_the_rate_per_second": {"r²SCAN": -23.6, "HSE06": -25.1, "DD-PBE0": -25.3, "HISS": -28.5, "HSE06, relaxed": -25.0}, "range_in_decades": 4.8}, "250 °C": {"prefactor_THz": 5700.0, "log10_of_the_rate_per_second": {"r²SCAN": -12.4, "HSE06": -13.4, "DD-PBE0": -13.6, "HISS": -15.9, "HSE06, relaxed": -13.4}, "range_in_decades": 3.4}, "400 °C": {"prefactor_THz": 5100.0, "log10_of_the_rate_per_second": {"r²SCAN": -6.2, "HSE06": -7.0, "DD-PBE0": -7.1, "HISS": -8.9, "HSE06, relaxed": -7.0}, "range_in_decades": 2.7}}, "notes": ["Its prefactor is unusually large, as the modes are much softer at the saddle. The harmonic rate may be too high, or another of its saddles may limit it.", "Much of the cell rearranges on the way, so its barrier and prefactor may depend strongly on the cell's size."]}, {"hop": "Cl moves to another place", "its_move_Å": 2.98, "its_metals": {"kept": "In", "lost": "In", "gained": "In2"}, "saddles_on_the_way": 9, "film's_change": {"furthest_move": "O by 3.89 Å", "move_over_0.5_Å": "40 O, 1 Cl, 8 Ga and 16 In", "bonds_broken": "25 In–O and 7 Ga–O", "bonds_made": "26 In–O and 7 Ga–O"}, "saddle": {"its_unstable_mode_moves_most": "Cl", "its_anions": [{"atom": "Cl", "its_metals_(and_how_many_O_each_has)": "In at 2.45 Å (5 O), Ga at 2.50 Å (5 O), Ga at 2.62 Å (4 O)", "Bader_charge_e": -0.66}], "atoms_within_3.5_Å_of_the_moving_Cl_xyz": "Cl 0.00 0.00 0.00; In 2.24 0.84 -0.52; Ga -0.70 2.40 0.15; O -2.46 0.86 0.07; Ga 0.13 -1.30 -2.27; O 0.02 1.95 1.87; O 1.41 0.07 -2.30; O 0.11 -2.06 1.99; Ga -0.45 -2.84 0.45; O 0.55 -2.70 -1.13; O -2.19 -2.25 0.08; O 2.98 -1.05 0.13; In -0.04 0.26 3.15; Ga -2.93 -0.75 1.06; In -2.61 0.55 -1.93; O -1.71 -1.27 -2.51; O -2.10 0.27 2.59; O 1.18 3.13 -0.12", "imaginary_wavenumber_cm⁻¹": 63}, "end": {"it_is": "a chloride ion", "its_anions": [{"atom": "Cl", "its_metals_(and_how_many_O_each_has)": "In at 2.46 Å (5 O), In at 2.60 Å (4 O), In at 2.79 Å (5 O)", "Bader_charge_e": -0.65}]}, "end_over_the_start_eV": {"r²SCAN": 2.43, "HSE06": 2.32, "DD-PBE0": 2.33, "HISS": 2.45, "HSE06, relaxed": 2.29}, "barrier_eV": {"r²SCAN": 3.02, "HSE06": 3.01, "DD-PBE0": 3.03, "HISS": 3.3, "HSE06, relaxed": 3.01}, "barrier's_range_across_methods": {"eV": 0.3, "percent_of_their_mean": 10}, "zero-point_change_eV": -0.07, "other_saddles_that_slow_it": [{"over_r²SCAN's_highest_eV": {"r²SCAN": -0.05, "HSE06": -0.19, "DD-PBE0": -0.2, "HISS": -0.4}, "imaginary_wavenumber_cm⁻¹": 65, "zero-point_change_eV": 0.0, "prefactor_THz": {"100 °C": 99.0, "250 °C": 100.0, "400 °C": 110.0}}], "rates": {"100 °C": {"prefactor_THz": 480.0, "log10_of_the_rate_per_second": {"r²SCAN": -26.4, "HSE06": -25.9, "DD-PBE0": -26.2, "HISS": -30.0, "HSE06, relaxed": -25.9}, "range_in_decades": 4.0}, "250 °C": {"prefactor_THz": 370.0, "log10_of_the_rate_per_second": {"r²SCAN": -14.9, "HSE06": -14.4, "DD-PBE0": -14.6, "HISS": -17.3, "HSE06, relaxed": -14.4}, "range_in_decades": 2.8}, "400 °C": {"prefactor_THz": 330.0, "log10_of_the_rate_per_second": {"r²SCAN": -8.5, "HSE06": -8.0, "DD-PBE0": -8.2, "HISS": -10.2, "HSE06, relaxed": -8.0}, "range_in_decades": 2.2}}, "notes": ["Its rates count the other saddle given too, while the barrier and the prefactor beside them are those of r²SCAN's highest alone. A height over it is from single points at both saddles, as the search left them, with spin tested only at a narrow gap. Relaxed HSE06 takes HSE06's.", "Much of the cell rearranges on the way, so its barrier and prefactor may depend strongly on the cell's size."]}]}], "note_on_the_runs": "A run of rough relaxations has up to four, with the time of all and the steps of the longest.", "run_times": ["rough r²SCAN relaxations of a search, in our DFT code, 6 runs (181 atoms): 270 to 903 s each on 4 vCPUs (AMD EPYC).", "rough r²SCAN bands, with their saddles and descents, in our DFT code, 44 runs (181 atoms): 412 to 11,399 s each on 4 vCPUs (AMD EPYC, AMD EPYC 9755, Intel Xeon).", "r²SCAN saddle search and single point, in our DFT code, 2 runs (181 atoms): 244 to 249 s each on 8 vCPUs (AMD EPYC).", "single points in HSE06, DD-PBE0, HISS, with the search for lower states, in our DFT code, 4 runs (181 atoms): 41 to 53 s each on one H100.", "HSE06 saddle search and single point, in our DFT code, 2 runs (181 atoms): 32 to 42 s each on one H100.", "r²SCAN relaxation and single point, in our DFT code, 2 runs (181 atoms): 299 to 301 s each on 8 vCPUs (Intel Xeon).", "HSE06 relaxation and single point, in our DFT code, 2 runs (181 atoms): 25 to 27 s each on one H100.", "the whole cell's rough r²SCAN force constants, by finite differences, in our DFT code, 4 runs (181 atoms): 234 to 361 s each on one H100.", "single points in r²SCAN, HSE06, DD-PBE0, HISS, with the search for lower states, in our DFT code, 3 runs (181 atoms): 46 to 49 s each on one H100."]}